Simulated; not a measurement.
{"reaction": "GeH4 + CH3SH → GeH3SCH3 + H2", "what": "Protolysis in the gas: the CH3S of CH3SH takes the place of H on Ge, and that leaves with its H.", "about": "One reaction of two uncharged molecules in the gas. The first is a precursor for atomic layer or chemical vapour deposition, a fragment of one or the product of its earlier exchanges, and the other a co-reactant, etchant, by-product or radical that it may meet. Such reactions run where doses overlap, and are only analogues of those on a surface. The reaction was listed by rule, so the same pair may react faster in another way, and its molecules may never have been made. Each is taken as a monomer, though some, such as BH3 and many of Al's, dimerise. Formulas show which atoms are joined, and no multiple bonds.", "method": {"program": "PySCF 2.15.1, in Gaussian basis sets with density fitting. Elements beyond Kr have scalar-relativistic core potentials, and lighter ones no relativity.", "search": "The learned potential OrbMol-v2 searched each molecule's shapes, conformers and spins. It sought the path from random guesses with the bonds half made, and by drawing the free molecules together, and followed each saddle down on both sides. Isomers of one complex are taken to interconvert freely.", "structures": "The lowest few forms of each molecule and the lowest path's saddles were relaxed in ωB97X-D3(BJ), in def2-TZVP with def2-SVP on C and H. So were that path's intermediates, and the reactants' complex and the deepest one where the potential binds them by over 34 kJ/mol, in one whole spin. That functional also gave the harmonic vibrations (by finite differences), the dipoles, the Mayer bond orders and the Hirshfeld charges, whose free atoms are spherical, spin-restricted Hartree–Fock ones.", "energies": "Single points on those structures in def2-TZVPD, with no counterpoise correction. ωB97M-V is the main method, and each molecule has the spin that is lowest in it. Open shells are unrestricted, and so is a singlet saddle, pair's complex or molecule with a partly filled d shell, where ωB97X-D3(BJ) finds that lower. Those states were tested for stability only in that functional, from which the others start. The d⁰ molecules of Cr, Ru and Os were tested too, unless a doubt says otherwise, but are taken as open shells only where all four functionals prefer that by 8 kJ/mol or more, since exact exchange favours it. Other singlet molecules are restricted and untested. r²SCAN has no exact exchange, and usually puts barriers too low. Spin–orbit coupling is left out, but for the levels of free O, OH and halogen atoms, which are from separate first-order PBE0 runs in our DFT code.", "CCSD(T)": "On restricted Hartree–Fock orbitals with a frozen core, in def2-TZVPP, plus MP2's change on going to def2-QZVPP. It isn't extrapolated to a complete basis. Transition metals' outer s and p shells, and the d shells of Ga to Br and In to I, are correlated in these valence bases with no counterpoise correction, which overbinds their saddles and complexes (by up to 26 kJ/mol, or 39%, in a few tests in MP2).", "thermal_terms": "Ideal gases at 1 bar, of rigid rotors with unscaled harmonic vibrations, each in one conformer. The entropy of modes under about 100 cm⁻¹ is damped by Grimme's formula. All the methods share these terms.", "rates": "Transition-state theory from the free reactants over each saddle, with Eckart's tunnelling. That is in series with their meeting, as hard spheres 5 Å across, and with the products' parting, by detailed balance with such a meeting (or for a single product, with its falling apart at kT/h). They're forward rates, in the limit of high pressure, with any complex in a steady state. An error of 10 kJ/mol changes one eightfold at 300 °C. The shared entropies' error can be tenfold too, and isn't in the spread."}, "known_errors": ["Against measurements on small molecules, ωB97M-V missed three of our five marks. Its reaction enthalpies are off by 7 kJ/mol on average (8%) in 27 cases with no transition metal, which passed, and by 20 (24%) in 14 with one, which missed. Its 16 rates of abstraction are off threefold on average, which passed. Its 12 other rates are off twentyfold, and their changes between like cases by 106%, which missed. The worst are its only two of transition metals: Ti(NMe2)4 with NH3 is ten million times too slow, for no known reason, and Fe(CO)4 with H2, which changes spin, 20,000 times too fast. Its 20 activation energies are off by 7 kJ/mol (42%), which missed. In that order CCSD(T), which lacks that Ti case, is off by 6%, 16%, elevenfold, eightfold and 21%. Four more cases have no calculated rate. Nearly all the rates are of silanes and germanes, and none is of Mo, W, Ru, Rh or Ir, nor of an exchange between centres, a silylation, an addition to an oxo or a transfer of O.", "In 47 random cases with a rate, most of them small, a separate search from other random starts gave one over ten times higher in 1 (2%), by 300,000 times, and over ten times lower in 2.", "DFT refines only the potential's lowest saddle for a stage, unless that fails. "], "molecules": {"GeH4": {"spin": "singlet", "reacting_bonds": ["Ge–H 1.53 Å, order 0.96"], "charges_e": ["Ge +0.24"], "dipole_D": 0.0, "symmetry_number": 12}, "CH3SH": {"spin": "singlet", "reacting_bonds": ["H–S 1.34 Å, order 0.98"], "dipole_D": 1.59, "symmetry_number": 1}, "GeH3SCH3": {"spin": "singlet", "reacting_bonds": ["Ge–S 2.20 Å, order 1.05"], "charges_e": ["Ge +0.27"], "dipole_D": 1.5, "symmetry_number": 1}, "H2": {"spin": "singlet", "reacting_bonds": ["H–H 0.76 Å, order 1.00"], "dipole_D": 0.0, "symmetry_number": 2}}, "reaction_enthalpy_at_298_K_kJ_mol": {"ωB97M-V": -25.6, "PW6B95-D3(BJ)": -28.9, "PBE0-D3(BJ)": -28.7, "r²SCAN-D4": -31.6, "CCSD(T)": -27.5, "range": "6.0 kJ/mol, 21% of their mean size", "signs": "agree"}, "of_which_zero_point_kJ_mol": -9.2, "reaction_entropy_at_298_K_J_mol_K": -17.3, "ωB97M-V_reaction_free_energy_at_1_bar_kJ_mol": {"100 °C": -19.1, "200 °C": -17.7, "300 °C": -16.6, "400 °C": -15.8}, "paths": [{"whole_spin": "singlet", "tries": 192, "path": "The lowest found. A lower one may exist.", "stages": [{"saddle_between": "the reactants' complex and the products' complex, by descents in DFT", "imaginary_mode_cm-1": "1650i", "enthalpy_over_the_free_reactants_at_298_K_kJ_mol": {"ωB97M-V": 217.1, "PW6B95-D3(BJ)": 205.2, "PBE0-D3(BJ)": 191.6, "r²SCAN-D4": 188.1, "CCSD(T)": 221.8, "range": "33.7 kJ/mol, 16% of their mean size", "signs": "agree"}, "of_which_zero_point_kJ_mol": -4.1, "entropy_at_298_K_J_mol_K": -131.6, "parting": ["Ge–H 1.87 Å, order 0.44", "H–S 1.61 Å, order 0.48"], "forming": ["Ge–S 2.55 Å, order 0.59", "H–H 1.04 Å, order 0.39"], "other_bonds_between_the_two": ["Ge–H 2.08 Å, order 0.12"], "charge_on_the_first_reactants_atoms_e": 0.02, "structure_Å": "Ge 0.00 0.00 0.00; H 1.39 -0.68 -0.10; H 0.84 0.96 1.38; H -0.14 1.14 -1.01; H -0.98 -1.17 -0.25; C -1.43 -0.53 2.79; H -1.93 -1.42 2.39; H -1.83 -0.30 3.79; H -0.35 -0.73 2.89; S -1.70 0.88 1.68; H -0.12 1.21 1.68"}]}], "rates": {"°C": [100, 200, 300, 400], "log10_rate_constant_cm3_per_molecule_and_s": {"ωB97M-V": [-42.5, -36.5, -32.4, -29.4], "PW6B95-D3(BJ)": [-40.8, -35.2, -31.3, -28.5], "PBE0-D3(BJ)": [-38.9, -33.7, -30.0, -27.4], "r²SCAN-D4": [-38.4, -33.3, -29.7, -27.1], "CCSD(T)": [-43.1, -37.0, -32.8, -29.7], "range": [4.7, 3.7, 3.1, 2.6]}, "ωB97M-V_log10_chance_per_collision": [-33.1, -27.1, -23.1, -20.1], "ωB97M-V_limited_at_300_°C_by": "a saddle", "ωB97M-V_tunnelling_factor_at_the_highest_saddle": [17.0, 3.9, 2.3, 1.8]}, "run_times": ["search over shapes, conformers and spins, with the learned potential OrbMol-v2, 4 runs (2 to 9 atoms): 10 to 23 s each on 4 vCPUs (AMD EPYC, Intel Xeon).", "ωB97X-D3(BJ) relaxations and vibrations, and single points in four functionals, in PySCF, 4 runs (2 to 9 atoms): 8 to 323 s each on 4 vCPUs (AMD EPYC).", "search for a reaction's path, with the learned potential OrbMol-v2, 2 runs (11 atoms): 244 to 248 s each on 16 vCPUs (AMD EPYC, Intel Xeon).", "ωB97X-D3(BJ) saddle search and vibrations, and single points in four functionals, in PySCF (11 atoms): 670 s on 4 vCPUs (AMD EPYC).", "CCSD(T) in a triple-zeta basis, and MP2 in that and a quadruple-zeta one, in PySCF, 2 runs (9 to 11 atoms): 161 to 306 s each on 8 vCPUs (AMD EPYC).", "CCSD(T) in a triple-zeta basis, and MP2 in that and a quadruple-zeta one, in PySCF, 3 runs (2 to 6 atoms): 4 to 44 s each on 4 vCPUs (AMD EPYC)."]}